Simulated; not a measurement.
{"formula": "Ca4Bi2Sb", "space_group": "I-42d", "property": "plasma frequency and Fermi velocity", "method": {"name": "r²SCAN+rVV10", "program": "The DFT code and BoltzTraP2 26.3.1", "known_error": "In our tests on 28 metals, its plasma frequencies missed the measured ones by 13% in the median and were mostly too high, most of all in the magnets Fe and FeSn, at 1.7 and 2.6 times the measured."}, "notes": ["BoltzTraP2 interpolated the bands from 126 irreducible k-points. The sums over the Fermi surface are at 300 K, without spin–orbit coupling. The plasma frequency is Drude's, unscreened. All electrons are taken to have one mean free path λ, which isn't calculated. Correlations that make electrons heavier are left out."], "caution": "The crystal's structure or ground state is in some doubt; see the notes after the results.", "values": {"plasma_frequency_eV": 1.91, "rms_fermi_velocity_1e5_m_per_s": 2.49, "resistivity_times_mean_free_path_1e-16_ohm_m2": 38.1, "lowest_plasma_frequency_eV": 1.82, "highest_plasma_frequency_eV": 1.95, "resistivity_times_mean_free_path_along_best_axis_1e-16_ohm_m2": 36.1, "resistivity_times_mean_free_path_along_worst_axis_1e-16_ohm_m2": 42.8}, "structure": {"cell": {"a": 9.513, "c": 9.586}, "sites": [["Ca", "16e", 0.0729, 0.1778, 0.2973], ["Bi", "8d", 0.379, 0.25, 0.125], ["Sb", "4a", 0, 0, 0]], "relaxed_in": "r²SCAN+rVV10", "starting_structure": "a guess, made by putting other elements into another crystal's structure, and relaxing or resizing it with learned potentials"}, "ground_state": {"method": "r²SCAN+rVV10", "program": "dft", "energy_above_hull_meV_per_atom": 11, "magnetic_order": "none"}, "notes_on_the_results": {"notes": ["The plasma frequency is 1.95 eV in the ab plane and 1.82 along c, with a root mean square of 1.91. On their own k-mesh, these sums have 0.70 states per eV and atom at the Fermi level.", "The resistivity times λ is 36.1 × 10⁻¹⁶ Ω m² in the ab plane and 42.8 along c, with a harmonic mean of 38.1.", "The remaining notes are on the crystal's structure and ground state.", "Spin–orbit coupling takes the ground state's density of states at the Fermi level from 0.68 to 0.43 per eV per atom. So large a change may come from a sharp peak, and is then unreliable."]}, "run_times": {"this_property": ["r²SCAN+rVV10 single point with band energies, 5 runs (14 atoms, 5×5×5 k-mesh): from 16 s (bands at 27 k-points) to 59 s (bands at 320 k-points) on 16 vCPUs (AMD EPYC), summing to 3.4 min.", "BoltzTraP2, band interpolation and Boltzmann transport, 3 runs (14 atoms, 6 bands): from 2 s (27 irreducible k-points) to 2 s (126 irreducible k-points) on 4 vCPUs (AMD EPYC), summing to 6 s.", "Together these used 54 vCPU-minutes."]}}